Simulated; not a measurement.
{"title": "Electromigration barriers: the Si vacancy in Ni2Si", "crystal": {"formula": "Ni2Si", "structure": "δ phase", "space group": "Pnma (62)", "r²SCAN conventional cell's edges in Å, and its angles": [4.932, 3.698, 7.009, 90.0, 90.0, 90.0]}, "method": "Plane-wave PAW DFT in our DFT code, in a periodic cell of 144 sites, at the perfect crystal's lattice at 0 K, with no spin–orbit coupling or zero-point energy. The learned potential PET-MAD proposed the starting structures, and gives none of the values. Structures and vibrations are r²SCAN's, without spin, with 0.25 eV of Gaussian smearing and k-points about 0.26 Å⁻¹ apart. Energies are single points on an interpolated mesh that is three times as fine, extrapolated from 0.15 eV of smearing to none, each with a search for lower electronic and magnetic states at 0.32 Å⁻¹. PBEsol and RPBE take those structures, scaled to their own volumes of the crystal. The smooth cutoff's middle is 480 eV in r²SCAN and 360 eV in the others. Each energy is corrected to zero pressure, by r²SCAN's stress and bulk modulus.", "lab_check": "This method missed its lab check. The main method differed from the measured values of 12 energies of vacancies' formation and migration by 12% on average; 5 elements' activation energies of self-diffusion by 3% on average; 5 elements' diffusion coefficients at high temperatures by a factor of 6.9 on average (all too low); 7 tracers' activation energies in compounds by 27% on average (5 too high); and 4 tracers' diffusion coefficients in compounds by a factor of 110 on average (all too low). Those are in Al, Co, Cu, Mo, MoSi2, Ni2Si, Ni3Al, NiAl, TiAl and W, and we found no firm value for Ru, Rh or Ir. Only the compounds' tracers were outside our limits. Compounds were taken as exactly stoichiometric, though a slight excess of one element can move their energies by more than these misses.", "our_tests": "In r²SCAN, in five or six crystals of high symmetry, cells of over twice the size moved 24 single defects' formation energies by 2% on average (0.13 eV at most), and 10 vacancies' barriers by 2% (0.08 eV). One of those cells' 9 searches for an interstitial missed its lowest form, by 0.2 eV. Denser k-points moved such energies by under 1% on average, and prefactors by up to threefold. A second search, on another potential, repeated 20 of 20 defects' barriers, and VASP's single points differed on 13 by under 1% on average (0.04 eV at most). A search can still miss a lower form or route. ", "about": "As this defect travels it carries 1 Si atom the other way. A migration barrier is the highest saddle of the lowest route found on which the defect advances without end, over the lowest form that has the same atoms, which needn't lie on that route. How much it carries depends on its number too, so the activation energy adds its formation energy, with atoms taken from or given to the bulk. That is an effective energy at 300 °C, with the chemical potentials that the bulk's single defects set at the exact composition. Rates are from classical harmonic transition-state theory, with the forms in equilibrium with each other, and are poor for barriers under about 0.15 eV. All methods use r²SCAN's vibrations of all the free atoms, in which any mode under 1.0 THz counts as that, but for a saddle's unstable one. Diffusion is that of a walk on the listed hops. A hop with no prefactor of its own takes that of r²SCAN's limiting one, and a form with no vibrations of its own takes the entropy of r²SCAN's lowest. The walk's count of parallel paths can be threefold off. The temperatures stand for a working chip, an accelerated test and the hottest step in making its wiring, at zero pressure. The current's force isn't calculated here. Lengths are in Å, volumes in Å³, charges in e and moments in μB. Bader charges are rough, and are left out where the program found their basins unstable.", "search": {"about": "The potential tried hops of near atoms of either element into an empty site, and of two in a chain where one alone fell back. The defect had to stay within about 5 Å across, with at most three further misplaced atoms or empty sites. It sought no saddle over 7 eV. r²SCAN screened the likely hops by single points, and refined the lowest routes by climbing-image elastic bands.", "on the potential": {"forms": 123, "elastic bands": 453}, "in r²SCAN": {"single points": 53, "relaxations": 9, "elastic bands": 11}}, "effective formation energy of its lowest form, eV": {"r²SCAN": 0.97, "PBEsol": 1.13, "RPBE": 0.85, "spread": "0.28 eV, or 28% of their mean size"}, "supercell": [[9.8632, 0.0, 7.0088], [9.8632, 0.0, -7.0088], [0.0, 11.0927, -7.0088]], "perfect crystal, in r²SCAN": {"Si": {"mean Bader charge": 0.57, "mean Bader volume": 10.3}, "Ni": {"mean Bader charge": -0.28, "mean Bader volume": 10.85}}, "forms, with energies over each method's lowest": [{"form": 1, "energy, eV": {"r²SCAN": 0.0, "PBEsol": 0.0, "RPBE": 0.0}, "in r²SCAN": {"parts": [{"part": "Si vacancy", "neighbours": {"Ni": "1 at 2.17, 1 at 2.21, 2 at 2.22, 2 at 2.31, 1 at 2.45, 2 at 2.58, 1 at 2.69"}, "neighbours in the perfect cell": {"Ni": "4 at 2.30, 2 at 2.32, 1 at 2.39, 2 at 2.55, 1 at 2.69"}, "neighbours' mean Bader charges": {"Ni": -0.24}}], "structure": {"elements, in order": "Si47Ni96", "positions": [[10.903, 2.7723, -0.8053], [11.3721, 0.9243, -4.3227], [13.3377, 2.7598, -2.7273], [8.815, 0.9244, 0.8087], [15.8179, 2.7692, -0.8039], [6.2432, 0.9242, 2.6718], [18.3094, 2.7637, -2.696], [8.8174, 4.6159, 0.8062], [5.9708, 6.471, -7.8153], [16.2149, 4.5986, -4.3197], [8.4256, 6.466, -9.7075], [8.8176, 8.3254, -6.2024], [15.8179, 10.1722, -7.8126], [6.3515, 8.3429, -4.3196], [8.4464, 10.1777, -2.6959], [13.7708, 0.9244, 0.7918], [10.972, 2.7433, -7.797], [11.321, 0.9244, 2.7082], [3.5096, 2.7712, -2.6808], [13.777, 4.5911, -6.2203], [10.8962, 6.4774, -0.8068], [11.2803, 4.6235, -4.3072], [13.367, 6.4675, -2.7013], [13.7618, 4.6247, 0.8012], [10.8962, 6.4641, -7.8155], [11.2942, 4.6245, 2.6993], [3.5037, 6.4739, -2.7014], [13.7618, 8.3168, -6.2074], [10.9724, 10.1982, -0.7882], [11.2944, 8.317, -4.3093], [13.3723, 10.1703, -2.6806], [3.9137, 8.3503, -6.2201], [10.903, 10.1692, -7.8139], [1.4169, 8.3178, -4.3072], [13.3374, 10.1817, -9.7361], [8.8284, 0.9244, -6.2034], [5.884, 2.7419, -0.7553], [6.3547, 0.9243, -4.2994], [8.4298, 2.7649, -2.6968], [8.8299, 4.6118, -6.2054], [5.9709, 6.4705, -0.8066], [6.3675, 4.6214, -4.3068], [8.4258, 6.4754, -2.6987], [8.8301, 8.3296, 0.8034], [5.8846, 10.1995, -7.7642], [16.2306, 8.3202, -4.3067], [8.4299, 10.1766, -9.7055], [14.5723, 0.9244, -1.4697], [10.0846, 2.7615, -5.5831], [12.0979, 0.9244, -2.0423], [12.5343, 2.828, -4.9742], [13.8467, 0.9243, -3.9965], [10.697, 2.7663, -3.0885], [1.7523, 0.9244, 0.4545], [13.1776, 2.7728, -0.4267], [9.6674, 0.9242, 5.5838], [5.1354, 2.7521, 1.482], [17.0442, 0.9243, -2.0916], [7.61, 2.7445, 2.0847], [9.065, 0.9243, 3.088], [15.6055, 2.766, -3.079], [6.5654, 0.9244, 0.4304], [8.2233, 2.7642, -7.4292], [9.6619, 4.5919, -8.4416], [15.0048, 6.4594, -5.5735], [17.0488, 4.6115, -2.0676], [17.4691, 6.4621, -4.9465], [9.0246, 4.6166, 3.088], [15.6391, 6.462, -3.0916], [6.5512, 4.6125, 0.4118], [8.2419, 6.4643, -7.4257], [9.662, 8.3498, -1.4326], [5.1354, 10.1892, -5.5268], [7.1856, 8.3299, -2.0676], [7.61, 10.1969, -4.924], [9.0248, 8.3248, -3.9207], [5.742, 10.1753, -3.0788], [6.5514, 8.3288, -6.5968], [18.0865, 10.1773, -7.4291], [4.7218, 0.9243, -1.502], [10.0729, 2.7752, 1.4409], [2.2575, 0.9246, -2.0467], [12.5437, 2.7818, 2.0613], [13.9442, 0.9243, 3.0762], [10.7143, 2.7755, 3.9307], [11.4927, 0.9244, 0.4261], [3.3677, 2.722, -0.3978], [14.5806, 4.6303, -1.4417], [10.0733, 6.4677, -5.5709], [12.1129, 4.6184, -2.0686], [12.54, 6.468, -4.9461], [13.9538, 4.6207, -3.9275], [10.6893, 6.4699, -3.0869], [11.5031, 4.6158, -6.5918], [13.1673, 6.4806, -0.4165], [4.7203, 4.627, -1.4543], [10.0732, 6.4736, 1.4378], [2.2563, 4.6283, -2.0713], [2.6767, 6.4734, -4.946], [4.0962, 4.6212, -3.9238], [10.6892, 6.4714, -10.0956], [11.4901, 4.6245, 0.4158], [13.1672, 6.4608, -7.4253], [4.7203, 8.3147, -8.4627], [10.0729, 10.1663, -5.5678], [12.1195, 8.3129, -2.0712], [12.5437, 10.1597, -4.9476], [13.9593, 8.3203, -3.9236], [10.7145, 10.166, -3.0781], [11.49, 8.3169, -6.5929], [3.3679, 10.2197, -7.4066], [14.5806, 8.3111, -8.4504], [10.0847, 10.18, -12.5919], [12.1128, 8.3229, -9.0773], [2.671, 10.1134, -4.9742], [4.0904, 8.3208, -3.9274], [10.6971, 10.175, -10.0972], [11.5032, 8.3256, 0.4171], [13.1776, 10.1686, -7.4354], [9.635, 0.9243, -1.4217], [15.0115, 2.7751, 1.4443], [7.1853, 0.9243, -2.0563], [7.617, 2.7627, -4.942], [9.0709, 0.9244, -3.9288], [5.7854, 2.7765, -3.0745], [16.4174, 0.9244, 0.4178], [8.1951, 2.7748, -0.4186], [9.6443, 4.6181, -1.4327], [5.1416, 6.482, -5.5734], [7.1846, 4.6263, -2.0577], [7.6059, 6.4795, -4.9464], [9.0145, 4.6188, -3.9212], [5.7758, 6.4795, -3.0916], [6.5584, 4.623, -6.5907], [8.242, 6.4772, -0.417], [9.6443, 8.3233, -8.4415], [15.0114, 10.1664, -5.5644], [7.1846, 8.3153, -9.0665], [17.4802, 10.1787, -4.942], [9.0144, 8.3227, -10.9299], [5.785, 10.165, -10.0832], [16.4217, 8.3185, -6.5906], [8.1954, 10.1667, -7.4272]]}}}, {"form": 2, "energy, eV": {"r²SCAN": 0.74, "PBEsol": 0.68, "RPBE": 0.72}, "in r²SCAN": {"parts": [{"part": "Ni vacancy", "site's multiplicity and symmetry": "4, .m."}, "Ni on Si's site"], "the parts' distances from each other, from an antisite's lattice site": [2.39]}}, {"form": 3, "energy, eV": {"r²SCAN": 0.74, "PBEsol": 0.65, "RPBE": 0.73}, "in r²SCAN": {"parts": [{"part": "Ni vacancy", "site's multiplicity and symmetry": "4, .m."}, "Ni on Si's site"], "the parts' distances from each other, from an antisite's lattice site": [2.29]}}, {"form": 4, "energy, eV": {"r²SCAN": 0.87, "PBEsol": 0.85, "RPBE": 0.86}, "in r²SCAN": {"parts": [{"part": "Ni vacancy", "site's multiplicity and symmetry": "4, .m."}, "Ni on Si's site"], "the parts' distances from each other, from an antisite's lattice site": [2.55]}}, {"form": 5, "energy, eV": {"r²SCAN": 1.88, "PBEsol": 1.82, "RPBE": 1.71}, "in r²SCAN": {"parts": [{"part": "Ni vacancy", "site's multiplicity and symmetry": "4, .m."}, {"part": "Si on Ni's site", "site's multiplicity and symmetry": "4, .m."}, "Ni on Si's site", "Ni on Si's site"], "the parts' distances from each other, from an antisite's lattice site": [2.61, 2.32, 2.32, 2.29, 2.29, 3.7], "other atoms far off any site, with that distance": [["Ni", 0.63], ["Ni", 0.63]]}}, {"form": 6, "energy, eV": {"r²SCAN": 1.99, "PBEsol": 1.95, "RPBE": 1.84}, "in r²SCAN": {"parts": ["Si vacancy", {"part": "Si on Ni's site", "site's multiplicity and symmetry": "4, .m."}, "Ni on Si's site"], "the parts' distances from each other, from an antisite's lattice site": [2.55, 3.98, 2.39]}}, {"form": 7, "energy, eV": {"r²SCAN": 2.09, "PBEsol": 1.96, "RPBE": 1.87}, "in r²SCAN": {"parts": [{"part": "Ni vacancy", "site's multiplicity and symmetry": "4, .m."}, {"part": "Si on Ni's site", "site's multiplicity and symmetry": "4, .m."}, "Ni on Si's site", "Ni on Si's site"], "the parts' distances from each other, from an antisite's lattice site": [2.54, 2.29, 2.29, 2.39, 2.55, 3.98], "other atoms far off any site, with that distance": [["Ni", 0.9], ["Si", 0.77]]}}, {"form": 8, "energy, eV": {"r²SCAN": 2.1, "PBEsol": 2.04, "RPBE": 1.94}, "in r²SCAN": {"parts": ["Si vacancy", {"part": "Si on Ni's site", "site's multiplicity and symmetry": "4, .m."}, "Ni on Si's site"], "the parts' distances from each other, from an antisite's lattice site": [2.39, 3.98, 2.55]}}], "hops, with energies likewise": [{"hop": 1, "from form": 1, "to form": 2, "moves": ["Ni goes 1.98 Å along about ⟨10-2⟩, from Ni's site to Si's site"], "saddle, eV": {"r²SCAN": 0.93, "PBEsol": 0.88, "RPBE": 0.82}}, {"hop": 2, "from form": 3, "to form": 1, "moves": ["Ni goes 2.04 Å, from Si's site to Ni's site"], "saddle, eV": {"r²SCAN": 0.96, "PBEsol": 0.82, "RPBE": 0.87}}, {"hop": 3, "from form": 4, "to form": 3, "moves": ["Ni goes 2.43 Å along about ⟨10-2⟩, from Ni's site to Ni's site"], "saddle, eV": {"r²SCAN": 1.99, "PBEsol": 1.89, "RPBE": 1.82}}, {"hop": 4, "from form": 3, "to form": 5, "moves": ["Si goes 2.18 Å, from Si's site to Ni's site", "Ni goes 1.72 Å, from Ni's site to Si's site"], "saddle, eV": {"r²SCAN": 2.04, "PBEsol": 1.98, "RPBE": 1.85}, "r²SCAN Vineyard prefactor from form 1, THz": 28.0}, {"hop": 5, "from form": 8, "to form": 7, "moves": ["Ni goes 1.14 Å, from Ni's site to off the sites"], "saddle, eV": {"r²SCAN": 2.11, "PBEsol": 2.0, "RPBE": 1.91}}, {"hop": 6, "from form": 6, "to form": 2, "moves": ["Si goes 2.22 Å, from Ni's site to Si's site"], "saddle, eV": {"r²SCAN": 2.16, "PBEsol": 2.07, "RPBE": 1.94}}, {"hop": 7, "from form": 1, "to form": 1, "moves": ["Si goes 2.93 Å along about ⟨20-1⟩, from Si's site to Si's site"], "saddle, eV": {"r²SCAN": 2.21, "PBEsol": 2.25, "RPBE": 1.95}, "r²SCAN Vineyard prefactor from form 1, THz": 8.9}, {"hop": 8, "from form": 7, "to form": 6, "moves": ["Ni goes 1.74 Å along about ⟨001⟩, from Si's site to Ni's site"], "saddle, eV": {"r²SCAN": 2.23, "PBEsol": 2.13, "RPBE": 2.02}}, {"hop": 9, "from form": 4, "to form": 8, "moves": ["Si goes 2.61 Å along about ⟨102⟩, from Si's site to Ni's site"], "saddle, eV": {"r²SCAN": 2.45, "PBEsol": 2.34, "RPBE": 2.18}, "r²SCAN Vineyard prefactor from form 1, THz": 19.0}], "directions": {"along a": {"the hops in one period of r²SCAN's route, each in some orientation and sense": [7, 7], "limiting hop": {"r²SCAN": 7, "PBEsol": 7, "RPBE": 7}, "migration barrier, eV": {"r²SCAN": 2.21, "PBEsol": 2.25, "RPBE": 1.95, "spread": "0.30 eV, or 14% of their mean size"}, "activation energy, with its formation, eV": {"r²SCAN": 3.18, "PBEsol": 3.38, "RPBE": 2.8, "spread": "0.58 eV, or 19% of their mean size"}, "r²SCAN migration volume": 6.8, "rates": {"r²SCAN unstable mode, i THz": 5.8, "r²SCAN Vineyard prefactor from form 1, in the fixed cell, THz": 8.9, "modes too soft to be harmonic, which count as 1.0 THz, with a slightly unstable one negative": [0.9], "prefactor with thermal expansion, as used, THz": 500.0, "log10 of the passages over one such saddle each way, per second, over the number of defects in the lowest form": {"100 °C": {"r²SCAN": -15.2, "PBEsol": -15.7, "RPBE": -11.6, "spread": 4.1}, "300 °C": {"r²SCAN": -4.8, "PBEsol": -5.1, "RPBE": -2.4, "spread": 2.7}, "400 °C": {"r²SCAN": -1.9, "PBEsol": -2.1, "RPBE": 0.1, "spread": 2.2}}}, "log10 of the defect's own diffusion coefficient at 300 °C, in cm²/s": {"r²SCAN": -20.0, "PBEsol": -20.3, "RPBE": -17.6}, "limiting saddle, in r²SCAN": {"moving atoms": [{"element": "Si", "off the straight line": 0.03, "neighbours": {"Ni": "1 at 2.07, 3 at 2.15"}, "Bader charge": 1.1, "Bader volume": 11.0}], "structure": {"elements, in order": "Si47Ni96", "positions": [[10.925, 2.7726, -0.8605], [12.3683, 0.9249, -5.1782], [13.4077, 2.7828, -2.65], [8.8523, 0.9243, 0.7335], [15.8508, 2.7717, -0.7807], [6.3679, 0.9243, 2.6722], [18.2592, 2.7703, -2.7353], [8.8063, 4.6151, 0.7755], [5.9514, 6.484, -7.7945], [16.2898, 4.6233, -4.3058], [8.3826, 6.4846, -9.7199], [8.8062, 8.3263, -6.2333], [15.8505, 10.1698, -7.7895], [6.4264, 8.3182, -4.3058], [8.396, 10.1711, -2.7354], [13.7374, 0.9244, 0.8414], [10.8778, 2.8369, -7.9051], [11.2633, 0.9244, 2.6614], [3.5109, 2.7624, -2.6222], [13.7792, 4.5765, -6.1798], [10.9274, 6.4617, -0.8301], [11.1723, 4.6536, -4.3153], [13.4117, 6.4851, -2.6595], [13.7559, 4.6232, 0.846], [10.9276, 6.4798, -7.839], [11.2799, 4.6358, 2.6687], [3.5483, 6.4564, -2.6596], [13.7562, 8.3182, -6.1629], [10.8779, 10.1044, -0.8963], [11.28, 8.3057, -4.3401], [13.3739, 10.179, -2.6223], [3.9158, 8.3649, -6.1797], [10.9251, 10.1687, -7.8692], [1.3093, 8.2881, -4.315], [13.4078, 10.1587, -9.6589], [8.8856, 0.9243, -6.2218], [5.8803, 2.7277, -0.7391], [6.363, 0.9243, -4.2915], [8.4789, 2.7307, -2.7295], [8.8603, 4.6183, -6.2281], [5.9514, 6.4574, -0.7858], [6.3781, 4.5934, -4.3003], [8.3825, 6.4568, -2.7111], [8.86, 8.3231, 0.7808], [5.8803, 10.2137, -7.7479], [16.2413, 8.348, -4.3003], [8.4787, 10.2107, -9.7382], [14.5948, 0.9245, -1.3672], [10.1281, 2.8027, -5.566], [12.1413, 0.9244, -2.033], [12.6141, 3.0253, -4.8041], [14.0371, 0.9244, -3.8205], [10.7364, 2.7236, -3.1123], [1.2879, 0.9242, 0.1608], [13.1726, 2.7782, -0.3847], [9.5714, 0.9242, 5.3979], [5.1491, 2.7297, 1.4979], [17.0168, 0.9244, -2.065], [7.6174, 2.7771, 2.0129], [8.9838, 0.9244, 3.007], [15.6765, 2.7864, -3.0703], [6.5929, 0.9243, 0.4216], [8.2696, 2.7721, -7.4457], [9.6398, 4.6575, -8.4805], [15.0131, 6.4769, -5.5508], [17.0479, 4.624, -2.0364], [17.4755, 6.4869, -4.9745], [8.9956, 4.6278, 3.0661], [15.6867, 6.4974, -3.0742], [6.5256, 4.6057, 0.4198], [8.2222, 6.476, -7.4368], [9.6397, 8.284, -1.4716], [5.1491, 10.2116, -5.5109], [7.1848, 8.3174, -2.0364], [7.6175, 10.1643, -4.9958], [8.9956, 8.3136, -3.9427], [5.8134, 10.155, -3.0703], [6.5256, 8.3357, -6.5889], [18.1326, 10.1693, -7.4458], [4.6936, 0.9243, -1.4657], [10.0787, 2.7851, 1.3838], [2.2146, 0.9244, -2.125], [12.5453, 2.7769, 2.0944], [13.9552, 0.9243, 3.1027], [10.663, 2.7848, 3.8614], [11.4808, 0.9243, 0.3973], [3.2393, 2.6431, -0.312], [14.5865, 4.6244, -1.3907], [10.0809, 6.4902, -5.5963], [12.1253, 4.6358, -2.1149], [12.5502, 6.4449, -4.8945], [14.0842, 4.6834, -3.8724], [10.6445, 6.479, -3.0922], [11.5034, 4.6394, -6.6074], [13.1826, 6.4841, -0.3824], [4.6858, 4.5856, -1.4041], [10.0809, 6.4513, 1.4126], [2.2389, 4.6248, -2.099], [2.6868, 6.4966, -4.8945], [4.1095, 4.6104, -3.8934], [10.6446, 6.4625, -10.101], [11.5087, 4.6188, 0.3899], [13.1829, 6.4573, -7.3911], [4.6857, 8.3558, -8.4127], [10.0787, 10.1562, -5.625], [12.1021, 8.3164, -2.099], [12.5452, 10.1646, -4.9145], [13.9726, 8.3311, -3.8933], [10.6631, 10.1566, -3.1474], [11.509, 8.3226, -6.6188], [3.2396, 10.2982, -7.3209], [14.5865, 8.317, -8.3997], [10.1279, 10.1386, -12.5748], [12.1253, 8.3059, -9.1237], [2.7507, 9.9169, -4.8043], [4.2207, 8.2583, -3.8726], [10.7363, 10.2185, -10.1211], [11.5034, 8.302, 0.4014], [13.1729, 10.1632, -7.3935], [9.6617, 0.9243, -1.4878], [15.0181, 2.7664, 1.4549], [7.1894, 0.9244, -2.0586], [7.6298, 2.743, -4.9609], [9.122, 0.9243, -3.9746], [5.7737, 2.762, -3.0587], [16.4724, 0.9244, 0.4384], [8.2033, 2.7756, -0.4633], [9.653, 4.6233, -1.4499], [5.1498, 6.4644, -5.5509], [7.1789, 4.5834, -2.0433], [7.6123, 6.4546, -4.9746], [8.9612, 4.6021, -3.9283], [5.8234, 6.4441, -3.0743], [6.5782, 4.6202, -6.5736], [8.2222, 6.4653, -0.428], [9.6531, 8.318, -8.4586], [15.0182, 10.1751, -5.5537], [7.1789, 8.358, -9.0519], [17.493, 10.1983, -4.9609], [8.9613, 8.3393, -10.937], [5.7737, 10.1794, -10.0674], [16.4412, 8.3212, -6.5737], [8.2033, 10.1657, -7.472]]}}}, "along b": {"the hops in one period of r²SCAN's route, each in some orientation and sense": [4, 4, 2, 2], "limiting hop": {"r²SCAN": 4, "PBEsol": 4, "RPBE": 4}, "migration barrier, eV": {"r²SCAN": 2.04, "PBEsol": 1.98, "RPBE": 1.85, "spread": "0.20 eV, or 10% of their mean size"}, "activation energy, with its formation, eV": {"r²SCAN": 3.02, "PBEsol": 3.11, "RPBE": 2.7, "spread": "0.41 eV, or 14% of their mean size"}, "r²SCAN migration volume": 1.4, "rates": {"r²SCAN unstable mode, i THz": 2.4, "r²SCAN Vineyard prefactor from form 1, in the fixed cell, THz": 28.0, "prefactor with thermal expansion, as used, THz": 65.0, "log10 of the passages over one such saddle each way, per second, over the number of defects in the lowest form": {"100 °C": {"r²SCAN": -13.8, "PBEsol": -13.0, "RPBE": -11.2, "spread": 2.6}, "300 °C": {"r²SCAN": -4.2, "PBEsol": -3.6, "RPBE": -2.4, "spread": 1.8}, "400 °C": {"r²SCAN": -1.5, "PBEsol": -1.0, "RPBE": 0.0, "spread": 1.5}}}, "log10 of the defect's own diffusion coefficient at 300 °C, in cm²/s": {"r²SCAN": -19.3, "PBEsol": -18.8, "RPBE": -17.6}, "limiting saddle, in r²SCAN": {"moving atoms": [{"element": "Si", "off the straight line": 0.01, "neighbours": {"Ni": "1 at 2.22, 1 at 2.24, 1 at 2.40, 1 at 2.43, 2 at 2.48, 1 at 2.57, 1 at 2.69, 1 at 2.70", "Si": "1 at 2.46, 1 at 2.51, 1 at 2.79"}, "Bader charge": 0.42, "Bader volume": 11.1}, {"element": "Ni", "off the straight line": 0.08, "neighbours": {"Si": "1 at 2.22, 1 at 2.34, 1 at 2.39", "Ni": "1 at 2.35, 1 at 2.41, 1 at 2.47, 1 at 2.51, 1 at 2.63, 1 at 2.74"}, "Bader charge": -0.17, "Bader volume": 11.9}], "structure": {"elements, in order": "Si47Ni96", "positions": [[10.8765, 2.775, -0.7875], [11.3553, 0.9323, -4.3106], [13.2825, 2.795, -2.6959], [8.8742, 0.9088, 0.803], [15.8062, 2.7773, -0.8621], [6.1373, 0.9492, 2.5743], [18.2939, 2.7742, -2.7265], [8.9404, 4.6443, 0.7927], [5.9555, 6.4719, -7.8237], [16.1323, 4.64, -4.3686], [8.4349, 6.4683, -9.7147], [8.8289, 8.3063, -6.1947], [15.7935, 10.1651, -7.8257], [6.3537, 8.3434, -4.3215], [8.4235, 10.1931, -2.7049], [13.7557, 0.9208, 0.7826], [10.6643, 2.7749, -7.7875], [11.3273, 0.9239, 2.7197], [3.5466, 2.7731, -2.8054], [13.083, 2.8629, -7.3249], [10.8721, 6.5035, -0.7894], [11.365, 4.6422, -4.2958], [13.3278, 6.5009, -2.6903], [13.7501, 4.6316, 0.8078], [10.9966, 6.4351, -7.786], [11.3012, 4.631, 2.7204], [3.4949, 6.4497, -2.6502], [13.7926, 8.2678, -6.2117], [11.0191, 10.2231, -0.7798], [11.2902, 8.3247, -4.2903], [13.3668, 10.1953, -2.6745], [3.9009, 8.3444, -6.2166], [10.8898, 10.1476, -7.8041], [1.4553, 8.3369, -4.2944], [13.3215, 10.1509, -9.7032], [8.7827, 0.9268, -6.1992], [5.9896, 2.7607, -0.6757], [6.3624, 0.9243, -4.3126], [8.429, 2.7782, -2.7088], [8.8158, 4.6214, -6.2092], [5.9238, 6.4184, -0.7879], [6.3624, 4.6282, -4.3164], [8.4345, 6.4839, -2.7062], [8.8203, 8.3528, 0.8137], [5.9116, 10.2053, -7.7954], [16.2015, 8.2973, -4.3336], [8.4429, 10.1661, -9.7087], [14.5568, 0.9276, -1.448], [10.0411, 2.7612, -5.5324], [12.0871, 0.9202, -2.0077], [12.5203, 2.7981, -4.9661], [13.81, 0.9165, -3.8676], [10.709, 2.7828, -3.0761], [1.7431, 1.0222, 0.4244], [13.1531, 2.7815, -0.4138], [9.6326, 0.8642, 5.5804], [4.7384, 3.6943, 1.069], [16.9991, 0.9663, -2.153], [7.5594, 2.7477, 2.0689], [9.0679, 0.9373, 3.0802], [15.5131, 2.7892, -3.1818], [6.6659, 0.8875, 0.3927], [8.2191, 2.7741, -7.4451], [9.6326, 4.6844, -8.4573], [15.0092, 6.3817, -5.5695], [17.01, 4.6004, -2.1219], [17.4903, 6.4854, -4.927], [9.0253, 4.6174, 3.0728], [15.602, 6.4748, -3.0875], [6.762, 4.6809, 0.3849], [8.2083, 6.4706, -7.4293], [9.6618, 8.3865, -1.4259], [5.1713, 10.1241, -5.5487], [7.1798, 8.3349, -2.0754], [7.6123, 10.2132, -4.9207], [9.0219, 8.3304, -3.9154], [5.7292, 10.1852, -3.0906], [6.5702, 8.3188, -6.6071], [18.0414, 10.1771, -7.4327], [4.7401, 0.9953, -1.5474], [10.0794, 2.7664, 1.4719], [2.2753, 1.0118, -2.023], [12.5379, 2.7891, 2.0431], [13.9551, 0.9017, 3.0545], [10.7031, 2.7789, 3.9279], [11.4705, 0.9123, 0.4349], [4.2793, 1.2416, 0.8146], [14.5621, 4.6305, -1.4345], [10.0836, 6.4511, -5.5822], [12.0887, 4.6487, -2.0042], [12.5332, 6.5193, -4.9672], [13.8312, 4.6676, -3.8782], [10.7006, 6.4835, -3.0779], [11.5439, 4.5453, -6.5733], [13.1557, 6.4861, -0.406], [4.707, 4.5083, -1.4284], [10.0873, 6.5202, 1.4739], [2.2694, 4.5418, -2.0087], [2.6825, 6.4758, -4.9324], [4.1032, 4.6528, -3.9137], [10.7247, 6.4682, -10.0719], [11.4594, 4.6398, 0.4342], [13.2479, 6.3742, -7.3843], [4.7224, 8.3286, -8.4548], [10.0805, 10.1425, -5.5456], [12.1232, 8.3515, -2.0451], [12.5405, 10.1557, -4.9418], [13.9495, 8.3315, -3.9202], [10.7168, 10.1849, -3.0598], [11.513, 8.3042, -6.5769], [3.4164, 10.2675, -7.399], [14.5779, 8.2909, -8.455], [10.0849, 10.2146, -12.6115], [12.1161, 8.3116, -9.0577], [2.6853, 10.1608, -4.9873], [4.0798, 8.3083, -3.915], [10.7092, 10.1795, -10.0996], [11.5039, 8.3483, 0.4272], [13.1713, 10.1424, -7.4159], [9.6439, 0.9093, -1.4435], [15.0014, 2.7781, 1.4422], [7.2031, 0.9054, -2.0709], [7.6009, 2.7753, -4.9447], [9.0582, 0.9277, -3.9312], [5.8274, 2.7781, -3.0605], [16.3871, 0.9347, 0.3909], [8.2806, 2.7729, -0.4148], [9.6419, 4.6365, -1.4611], [5.1454, 6.4813, -5.5735], [7.1945, 4.6489, -2.0806], [7.6119, 6.4762, -4.9441], [9.0616, 4.6282, -3.9402], [5.7728, 6.4822, -3.0851], [6.5457, 4.6145, -6.6098], [8.2692, 6.5178, -0.4267], [9.6678, 8.277, -8.4372], [15.0054, 10.1551, -5.5727], [7.1897, 8.3136, -9.0872], [17.4743, 10.165, -4.9441], [9.0491, 8.3327, -10.9247], [5.7848, 10.1544, -10.1042], [16.407, 8.2985, -6.6071], [8.2453, 10.1315, -7.4319]]}}}, "along c": {"the hops in one period of r²SCAN's route, each in some orientation and sense": [9, 5, 8, 6, 1, 2, 3, 9, 5, 8, 6, 1, 2, 3], "limiting hop": {"r²SCAN": 9, "PBEsol": 9, "RPBE": 9}, "migration barrier, eV": {"r²SCAN": 2.45, "PBEsol": 2.34, "RPBE": 2.18, "spread": "0.26 eV, or 11% of their mean size"}, "activation energy, with its formation, eV": {"r²SCAN": 3.42, "PBEsol": 3.47, "RPBE": 3.03, "spread": "0.43 eV, or 13% of their mean size"}, "r²SCAN migration volume": 3.0, "rates": {"r²SCAN unstable mode, i THz": 3.6, "r²SCAN Vineyard prefactor from form 1, in the fixed cell, THz": 19.0, "prefactor with thermal expansion, as used, THz": 110.0, "log10 of the passages over one such saddle each way, per second, over the number of defects in the lowest form": {"100 °C": {"r²SCAN": -19.0, "PBEsol": -17.6, "RPBE": -15.4, "spread": 3.6}, "300 °C": {"r²SCAN": -7.5, "PBEsol": -6.5, "RPBE": -5.2, "spread": 2.3}, "400 °C": {"r²SCAN": -4.3, "PBEsol": -3.5, "RPBE": -2.3, "spread": 2.0}}}, "log10 of the defect's own diffusion coefficient at 300 °C, in cm²/s": {"r²SCAN": -22.1, "PBEsol": -21.1, "RPBE": -19.8}, "limiting saddle, in r²SCAN": {"moving atoms": [{"element": "Si", "off the straight line": 0.13, "neighbours": {"Ni": "1 at 2.20, 1 at 2.25, 1 at 2.30, 1 at 2.51, 1 at 2.54, 1 at 2.75", "Si": "1 at 2.45, 1 at 2.54, 1 at 2.80"}, "Bader charge": 0.47, "Bader volume": 12.2}], "structure": {"elements, in order": "Si47Ni96", "positions": [[11.045, 2.7597, -0.8693], [11.3778, 0.826, -4.2985], [12.9679, 2.676, -4.4916], [8.7558, 0.9418, 0.8049], [15.7644, 2.7657, -0.8331], [6.1752, 0.9526, 2.6883], [18.3526, 2.7681, -2.6895], [8.8069, 4.5971, 0.799], [5.9972, 6.4675, -7.8197], [16.1796, 4.5869, -4.2811], [8.391, 6.4514, -9.7093], [8.8104, 8.3538, -6.2016], [15.8865, 10.1656, -7.7968], [6.3898, 8.326, -4.3139], [8.4, 10.1968, -2.7017], [13.7759, 0.9443, 0.7916], [10.8788, 2.7764, -7.8033], [11.3244, 0.9315, 2.7082], [3.4768, 2.7753, -2.6933], [13.7311, 4.7136, -6.2559], [10.9031, 6.4372, -0.8232], [11.3711, 4.6397, -4.3049], [13.3488, 6.4832, -2.6959], [13.7911, 4.599, 0.7699], [10.8435, 6.5041, -7.8235], [11.2932, 4.6169, 2.6783], [3.5173, 6.4621, -2.7142], [13.7452, 8.3352, -6.1859], [10.8961, 10.1606, -0.7994], [11.2644, 8.3398, -4.3104], [13.3777, 10.1834, -2.6835], [3.8941, 8.3119, -6.2077], [10.8982, 10.1989, -7.8129], [1.3908, 8.2895, -4.3149], [13.3386, 10.0891, -9.649], [8.8966, 0.9423, -6.201], [5.854, 2.7726, -0.7639], [6.3554, 0.9352, -4.3035], [8.5069, 2.7654, -2.6871], [8.8595, 4.612, -6.1995], [5.992, 6.4859, -0.8148], [6.3588, 4.6079, -4.3188], [8.4457, 6.4548, -2.7072], [8.8474, 8.3019, 0.8031], [5.8527, 10.2028, -7.751], [16.2448, 8.3315, -4.3015], [8.4039, 10.1887, -9.7055], [14.5953, 0.8309, -1.4203], [10.1526, 2.7953, -5.5374], [12.1119, 0.8843, -2.0034], [13.8092, 0.9761, -6.141], [13.8567, 0.7849, -3.7978], [10.8179, 2.7406, -3.1447], [1.5842, 0.9054, 0.4191], [13.2943, 2.7692, -0.5093], [9.6327, 0.9298, 5.5471], [5.1413, 2.9407, 1.4853], [17.0136, 0.9892, -2.1364], [7.585, 2.735, 2.1147], [9.07, 0.9363, 3.07], [15.2998, 2.7553, -3.0404], [6.489, 0.9495, 0.4482], [8.2123, 2.7729, -7.4255], [9.6254, 4.62, -8.4679], [15.0074, 6.5042, -5.5876], [17.019, 4.5611, -2.1043], [17.4624, 6.4516, -4.9506], [9.0182, 4.6083, 3.07], [15.6322, 6.4723, -3.0966], [6.5583, 4.6541, 0.4111], [8.2579, 6.4743, -7.4175], [9.6578, 8.3057, -1.4499], [5.1567, 10.0894, -5.5024], [7.198, 8.3117, -2.0497], [7.5987, 10.2303, -4.9275], [8.9951, 8.3358, -3.9191], [5.7736, 10.1477, -3.0552], [6.5589, 8.3127, -6.599], [18.1444, 10.1729, -7.418], [4.6746, 0.9455, -1.4857], [10.0747, 2.7671, 1.3917], [2.2352, 0.9275, -2.0341], [12.5579, 2.7787, 2.023], [13.9429, 0.9339, 3.0779], [10.7346, 2.784, 3.9106], [11.5168, 0.9393, 0.4341], [3.2551, 2.8516, -0.3969], [14.5894, 4.6987, -1.4679], [10.0638, 6.5112, -5.5597], [12.1366, 4.6193, -2.0516], [12.5344, 6.5163, -4.969], [13.8829, 4.6622, -3.9435], [10.7093, 6.4808, -3.0941], [11.4417, 4.677, -6.6105], [13.1606, 6.4688, -0.415], [4.7179, 4.667, -1.4639], [10.0774, 6.4388, 1.427], [2.2427, 4.6385, -2.0641], [2.6801, 6.4667, -4.9433], [4.0855, 4.6092, -3.9386], [10.6649, 6.452, -10.1026], [11.5275, 4.5986, 0.4057], [13.1226, 6.5196, -7.4555], [4.7181, 8.3037, -8.4534], [10.0616, 10.1986, -5.577], [12.1155, 8.3341, -2.0736], [12.5394, 10.1632, -4.9223], [13.976, 8.3328, -3.9133], [10.6795, 10.1761, -3.0806], [11.4686, 8.3473, -6.5908], [3.2948, 10.1586, -7.426], [14.5858, 8.327, -8.4248], [10.0817, 10.1348, -12.5611], [12.0897, 8.2815, -9.0811], [2.6797, 10.065, -4.9442], [4.1233, 8.2892, -3.9131], [10.6697, 10.1296, -10.0766], [11.4828, 8.2914, 0.4082], [13.1514, 10.1631, -7.3928], [9.6377, 0.9639, -1.3976], [15.0431, 2.7691, 1.4502], [7.1738, 0.9511, -2.0503], [7.6426, 2.7674, -4.9123], [9.0932, 0.9254, -3.9177], [5.7527, 2.7806, -3.0696], [16.4759, 0.9355, 0.4174], [8.1409, 2.7796, -0.4237], [9.6675, 4.56, -1.4233], [5.1521, 6.453, -5.581], [7.1996, 4.6098, -2.0802], [7.619, 6.451, -4.9368], [9.0924, 4.6098, -3.9222], [5.7911, 6.4658, -3.0942], [6.587, 4.6098, -6.6033], [8.256, 6.4564, -0.4258], [9.6238, 8.359, -8.4435], [15.0197, 10.1859, -5.5721], [7.1755, 8.3141, -9.0599], [17.484, 10.1927, -4.9423], [8.9856, 8.3089, -10.9243], [5.79, 10.1786, -10.0771], [16.4508, 8.3253, -6.5805], [8.1602, 10.1883, -7.4314]]}}}}, "for reference, copper's vacancy, calculated alike": {"migration barrier, eV": {"r²SCAN": 0.81, "PBEsol": 0.82, "RPBE": 0.69}, "activation energy, with its formation, eV": {"r²SCAN": 1.96, "PBEsol": 2.07, "RPBE": 1.68}}, "run_times": ["r²SCAN relaxation of the crystal, and its stresses in each functional, in our DFT code (12 atoms): 153 s on 16 vCPUs (AMD EPYC).", "r²SCAN relaxation in our DFT code, 4 runs (143 to 144 atoms): 8 to 15 s each on one H200.", "r²SCAN single point, with a search for lower electronic states, in our DFT code (144 atoms): 531 s on 16 vCPUs (AMD EPYC).", "PBEsol single point, with a search for lower electronic states, in our DFT code, 18 runs (143 to 144 atoms): 16 to 23 s each on one H200.", "RPBE single point, with a search for lower electronic states, in our DFT code, 18 runs (143 to 144 atoms): 18 to 28 s each on one H200.", "r²SCAN vibrations in our DFT code, 6 runs (143 to 144 atoms): 29 to 1,485 s each on one H200.", "search for forms and paths on a learned potential (143 atoms): 3,218 s on 16 vCPUs (Intel Xeon).", "r²SCAN single points on proposed structures in our DFT code, 9 runs (143 atoms): 290 to 390 s each on 16 vCPUs (AMD EPYC).", "r²SCAN relaxation in our DFT code, 6 runs (143 atoms): 80 to 121 s each on 16 vCPUs (AMD EPYC).", "r²SCAN climbing-image elastic band in our DFT code, 11 runs (143 atoms): 24 to 39 s each on one H200.", "r²SCAN single point, with a search for lower electronic states, in our DFT code, 17 runs (143 atoms): 27 to 51 s each on one H200."]}